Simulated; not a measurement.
{"material": "amorphous Si₅₅Al₄₅ oxide", "family": "silicate, aluminate and oxynitride glasses", "design": {"Al": 45, "Mg": 0, "Sr": 0, "La": 0, "Y": 0, "Sc": 0, "Ta": 0, "Ti": 0, "nitrogen": 0}, "nominal_atomic_percent": {"Si": 19.82, "Al": 16.22, "O": 63.96}, "method": "One small cell of this glass, which a learned potential quenched from the melt. r²SCAN in the DFT code relaxed the atoms without spin, in a cell whose volume the potential had set, and HSE06 was run on the result. A gap lies between a cell's highest filled and lowest empty levels at Γ, so tail and defect states count. The formation energy is from the elements' crystals and O₂ and N₂ molecules, with no correction. The quench is many orders of magnitude faster than any real melt's, and the glass has no hydrogen or pores, so a deposited film may be denser or lighter. This composition may crystallise or unmix when it is really melted.", "check_against_measurements": "None of these values has been checked against measurements.", "atoms_in_the_cell": {"Al": 14, "O": 53, "Si": 16}, "shows_crystalline_order": false, "formation_energy_ev_per_atom": -2.966, "r2scan_gap_ev": 4.717, "hse06_gap_ev": 5.832, "relaxation": {"converged": true, "steps": 6, "energy_change_ev": -0.084, "largest_force_left_ev_per_angstrom": 0.023}, "structure_from_the_learned_potential": {"cubic_cell_side_angstrom": 10.45, "positions_angstrom": {"Al": [[8.492, 5.726, 7.787], [8.145, 8.541, 0.726], [0.867, 5.111, 4.551], [0.572, 9.174, 10.221], [8.511, 3.529, 10.005], [9.497, 2.188, 1.715], [7.546, 8.939, 4.094], [8.029, 4.043, 5.274], [7.406, 2.429, 7.379], [1.923, 7.723, 4.705], [2.616, 9.881, 6.368], [4.482, 9.701, 3.741], [1.604, 6.692, 10.047], [5.859, 7.75, 2.37]], "O": [[2.246, 1.705, 3.803], [7.395, 8.75, 2.306], [8.1, 5.216, 9.573], [2.141, 8.255, 0.396], [8.035, 2.298, 5.63], [9.276, 3.9, 1.187], [9.323, 8.976, 7.41], [1.861, 3.672, 5.47], [5.254, 0.762, 9.252], [4.375, 3.305, 9.549], [3.088, 9.204, 4.78], [8.47, 10.251, 4.728], [4.446, 4.706, 4.927], [9.776, 2.947, 8.865], [3.341, 1.823, 1.479], [6.63, 9.706, 7.416], [2.284, 6.03, 5.411], [4.88, 3.527, 2.76], [5.846, 1.705, 6.983], [0.339, 0.266, 9.419], [0.297, 6.95, 4.445], [9.115, 6.167, 2.493], [4.34, 8.767, 2.049], [2.092, 10.069, 2.18], [1.332, 8.5, 6.409], [0.816, 7.914, 8.903], [4.961, 0.852, 3.278], [5.39, 5.643, 9.298], [8.526, 0.907, 8.053], [0.684, 1.753, 1.67], [2.263, 7.509, 2.982], [4.051, 9.982, 7.275], [3.645, 4.615, 7.39], [6.837, 7.235, 0.462], [9.853, 8.627, 0.866], [5.885, 2.039, 0.96], [6.902, 4.546, 4.144], [5.361, 6.146, 2.773], [2.833, 5.623, 9.584], [2.013, 1.051, 6.344], [7.837, 4.27, 7.014], [10.386, 1.803, 5.016], [9.479, 4.965, 4.85], [5.81, 8.68, 4.132], [10.003, 6.413, 7.22], [8.605, 1.894, 3.125], [7.92, 9.435, 9.703], [6.979, 2.852, 9.169], [8.142, 7.419, 4.702], [7.344, 7.01, 8.178], [0.786, 4.642, 2.873], [0.421, 5.84, 0.468], [8.777, 1.634, 0.207]], "Si": [[4.045, 4.792, 8.98], [4.808, 2.036, 2.191], [0.106, 7.925, 7.408], [1.509, 2.005, 5.188], [8.055, 9.701, 8.145], [6.813, 6.334, 9.555], [2.058, 1.25, 2.251], [5.578, 2.238, 9.832], [5.423, 4.783, 3.607], [2.694, 8.583, 1.905], [9.242, 6.485, 4.085], [8.874, 1.33, 4.592], [5.382, 0.31, 7.672], [3.186, 4.736, 5.876], [10.206, 5.177, 1.742], [9.636, 1.37, 9.259]]}}, "structure_relaxed_by_dft": {"cubic_cell_side_angstrom": 10.45, "positions_angstrom": {"Al": [[8.483, 5.732, 7.781], [8.157, 8.533, 0.75], [0.859, 5.118, 4.565], [0.547, 9.182, 10.264], [8.522, 3.527, 9.997], [9.481, 2.175, 1.728], [7.528, 8.961, 4.107], [8.02, 4.04, 5.269], [7.427, 2.422, 7.39], [1.917, 7.724, 4.689], [2.615, 9.888, 6.363], [4.471, 9.727, 3.744], [1.623, 6.69, 10.07], [5.838, 7.769, 2.415]], "O": [[2.292, 1.692, 3.811], [7.368, 8.753, 2.315], [8.122, 5.217, 9.55], [2.133, 8.269, 0.407], [8.07, 2.305, 5.642], [9.298, 3.888, 1.181], [9.322, 8.963, 7.396], [1.855, 3.671, 5.465], [5.275, 0.742, 9.241], [4.366, 3.285, 9.502], [3.059, 9.218, 4.768], [8.483, 10.261, 4.719], [4.448, 4.683, 4.92], [9.753, 2.928, 8.824], [3.32, 1.848, 1.461], [6.633, 9.681, 7.407], [2.289, 6.02, 5.384], [4.881, 3.541, 2.728], [5.878, 1.686, 6.97], [0.342, 0.267, 9.439], [0.288, 6.953, 4.451], [9.131, 6.163, 2.49], [4.327, 8.777, 2.082], [2.103, 10.08, 2.191], [1.341, 8.482, 6.435], [0.77, 7.901, 8.943], [4.957, 0.868, 3.265], [5.421, 5.615, 9.281], [8.52, 0.88, 8.067], [0.66, 1.722, 1.71], [2.236, 7.509, 2.965], [4.068, 9.985, 7.243], [3.646, 4.648, 7.381], [6.862, 7.223, 0.45], [9.858, 8.68, 0.956], [5.855, 2.036, 0.941], [6.908, 4.546, 4.121], [5.348, 6.165, 2.797], [2.861, 5.63, 9.605], [2.0, 1.055, 6.355], [7.811, 4.286, 7.003], [10.403, 1.795, 4.948], [9.467, 4.977, 4.851], [5.792, 8.702, 4.164], [10.008, 6.408, 7.234], [8.556, 1.928, 3.129], [7.974, 9.4, 9.7], [6.98, 2.852, 9.172], [8.13, 7.422, 4.676], [7.351, 7.021, 8.171], [0.788, 4.624, 2.893], [0.432, 5.843, 0.485], [8.789, 1.641, 0.204]], "Si": [[4.059, 4.791, 8.972], [4.784, 2.041, 2.17], [0.102, 7.918, 7.429], [1.522, 1.998, 5.18], [8.056, 9.668, 8.147], [6.829, 6.341, 9.543], [2.055, 1.259, 2.261], [5.573, 2.225, 9.812], [5.421, 4.781, 3.598], [2.69, 8.594, 1.913], [9.232, 6.489, 4.073], [8.874, 1.343, 4.579], [5.401, 0.301, 7.661], [3.192, 4.737, 5.864], [10.22, 5.165, 1.752], [9.63, 1.359, 9.257]]}}, "run_times": ["a learned potential's quench at 7 K/ps in LAMMPS, 4 melts to a run, 4 runs (397 to 402 atoms): 3,288 to 3,925 s each on 4 vCPUs (AMD EPYC).", "a learned potential's quench of 6 small cells in LAMMPS (78 atoms): 191 s on 4 vCPUs (Intel Xeon).", "r²SCAN relaxation, 6 runs (78 to 83 atoms): 31 to 54 s each on 16 vCPUs (AMD EPYC, Intel Xeon).", "r²SCAN single point, 6 runs (78 to 83 atoms): 5 to 22 s each on 16 vCPUs (AMD EPYC, Intel Xeon).", "HSE06 single point, 6 runs (78 to 83 atoms): 13 to 36 s each on 16 vCPUs (AMD EPYC, Intel Xeon)."]}